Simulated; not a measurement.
{"property": "how strain changes a point defect's energies", "host": "orthorhombic Si2N2O", "formula": "Si2N2O", "defect": "Al on a site of Si paired with B on a site of Si", "symbol": "Al_Si–B_Si", "method": "Plane-wave PAW DFT, in a supercell of 160 sites with one k-point away from Γ, Gaussian smearing of 0.01 eV and no symmetry, at 0 K and without vibrations, dispersion or spin–orbit coupling. Each charge starts from its own lowest site, structure and spin, which a search of many sites, rebonded shapes and random moves had found in r²SCAN and HSE06, without strain and with an older build. HSE06 relaxed the atoms to 0.005 eV/Å without strain, and to 0.01 at each strain of the series. DD-r²SCAN and r²SCAN each moved the atoms again, without strain. Each method has its own lattice and elastic constants, and its cutoff's middle is 510 eV in HSE06, 570 eV in DD-r²SCAN and 570 eV in r²SCAN. DD-r²SCAN is a dielectric-dependent global hybrid on r²SCAN, whose 31.1% of exact exchange is the inverse of r²SCAN's optical permittivity. Each relaxed cell was searched for lower electronic states, with an open shell's net spin held. A strained one starts from the unstrained structure and magnetic order, so another form may come lower under strain. Dipoles come from the stress less the perfect supercell's, averaged over the defect's own symmetry. Charged formation energies have Kumagai and Oba's correction, with r²SCAN's static permittivity and its slope in the strain. Their dipoles take the band edge's own slope, in place of the program's estimated offset.", "known_error": "Against measurements, and as a share of their mean size, HSE06 missed the volumes of 12 dopants in Si, Ge, GaAs and diamond by 20% on average, the pressure shifts of 16 levels in Si, Ge, GaAs and InP by 19%, and the traceless dipoles of 6 defects in Si and diamond by 26%, with every clear sign right. Most of those levels' shifts are largely the band's own. No other host was checked, and so no oxide or nitride.", "definitions": "Strain and stress are positive in tension. The conventional cell's a lies along x and its b in the plane of x and y, and tensors are listed as xx, yy, zz, yz, xz and xy. The elastic dipole is minus the formation energy's slope in the strain, with the atoms' chemical potentials fixed. The relaxation volume is that energy's slope in the pressure, where 1 Å³ is 6.24 meV/GPa. It's the crystal's change of volume at a fixed number of sites. An atom's listed neighbours are only its nearest, and may leave out bonds that are over about a tenth longer. A charged defect's values depend on where its electrons go, and have the Fermi level tied to the valence band's top unless they name the conduction band. Where a strain splits either edge, dipoles and slopes take its mean, while the series takes the highest valence state and the lowest conduction one. Under biaxial strain the crystal is a film on the named plane with a free face, and under uniaxial stress a bar along the named direction with free sides, both by linear elasticity. The values hold only for the printed form and its copies under the host's symmetry. Any form on an unlike site or along an unlike bond wasn't strained, though it can lie close in energy and have slopes of the other sign.", "notes": ["By the search it can also take the charge -2, at which it wasn't strained.", "All the methods share a supercell and k-point that needn't have the host's symmetry. Where an unpaired electron has nearly equal orbitals to choose from, that can pick one or turn the dipole."], "host_crystal": {"space_group": "Cmc2_1", "a_b_c_Å": {"HSE06": [8.887, 5.506, 4.857], "DD-r²SCAN": [8.832, 5.474, 4.829], "r²SCAN": [8.885, 5.501, 4.856]}, "volume_per_atom_Å3": {"HSE06": 11.88, "DD-r²SCAN": 11.67, "r²SCAN": 11.87}, "bulk_modulus_GPa": {"HSE06": 143, "DD-r²SCAN": 147, "r²SCAN": 134}, "elastic_constants_in_HSE06_GPa": {"C11": 337, "C12": 91, "C13": 59, "C22": 260, "C23": 39, "C33": 337, "C44": 143, "C55": 64, "C66": 80}, "band_gap_eV": {"HSE06": 6.59, "DD-r²SCAN": 8.2, "r²SCAN": 5.63}, "gap_under_pressure_meV_per_GPa": {"HSE06": 57.8, "DD-r²SCAN": 63.2, "r²SCAN": 66.4}, "dipole_to_add_per_unit_charge_for_the_conduction_band_in_HSE06_eV": [11.1, 5.8, 9.1, 0.0, 0.0, 0.0]}, "states": [{"charge": 1, "net_spin_μB": 3, "structure_in_HSE06": {"point_group_within_0.04_Å": "1", "in_words": "One B has 1 O at 1.43 Å and 3 N at 1.54 to 1.66 Å, and lies on a site of Si, which in the perfect crystal has 4 neighbours at a mean 1.70 Å. One Al has 1 O at 1.67 Å and 3 N at 1.79 to 1.90 Å, and lies on a site of Si, which in the perfect crystal has 4 neighbours at a mean 1.70 Å. The largest moments, in μB, are 0.71 on N, 0.68 on N, 0.66 on N and 0.10 on N.", "nearest_atoms_Å": ["B 0.04 0.89 -1.19", "Al -0.04 -0.89 1.19", "O -1.39 1.01 -1.30", "N 0.86 1.99 -1.89", "N 0.42 0.75 0.35", "N 0.48 -0.55 -1.88", "O -1.67 -1.25 1.08", "N 1.08 -2.10 0.48", "N 0.48 -0.64 3.00"]}, "Bader_charges_and_volumes_in_HSE06": "B +2.33 e and 1.5 Å³; Al +2.53 e and 3.6 Å³; the perfect host's N -2.39 e and 17.4 Å³; the perfect host's O -1.69 e and 17.7 Å³; the perfect host's Si +3.24 e and 3.0 Å³", "elastic_dipole_eV": {"HSE06": [-6.6, -5.5, -0.6, 1.1, -2.9, 0.7], "DD-r²SCAN": [-7.3, -4.9, -0.7, 1.2, -3.1, 0.8], "r²SCAN": [-4.9, -5.5, -0.4, 1.0, -1.7, -0.8]}, "relaxation_volume_Å3": {"HSE06": -4.7, "DD-r²SCAN": -4.5, "r²SCAN": -4.4}, "relaxation_volume_with_the_Fermi_level_at_the_conduction_band_Å3": {"HSE06": 4.6, "DD-r²SCAN": 5.6, "r²SCAN": 6.2}, "slopes_of_the_formation_energy": {"meV_per_%_of_biaxial_strain": {"(0 0 1)": {"HSE06": 119, "DD-r²SCAN": 119, "r²SCAN": 103}}, "meV_per_%_of_strain_under_uniaxial_stress": {"[1 0 0]": {"HSE06": 47, "DD-r²SCAN": 56, "r²SCAN": 32}}}}, {"charge": 0, "net_spin_μB": 2, "structure_in_HSE06": {"point_group_within_0.04_Å": "1", "in_words": "One B has 1 O at 1.44 Å and 3 N at 1.54 to 1.66 Å, and lies on a site of Si, which in the perfect crystal has 4 neighbours at a mean 1.70 Å. One Al has 1 O at 1.70 Å and 3 N at 1.81 to 1.94 Å, and lies on a site of Si, which in the perfect crystal has 4 neighbours at a mean 1.70 Å. The largest moments, in μB, are 0.71 on N and 0.69 on N.", "nearest_atoms_Å": ["B -0.65 -1.45 -0.04", "Al 0.65 1.45 0.04", "O -2.04 -1.10 -0.11", "N -0.25 -2.78 -0.70", "N 0.14 -0.26 -0.73", "N -0.22 -1.52 1.56", "O 2.29 1.69 -0.30", "N 0.23 1.25 1.79", "N -0.39 2.69 -0.77"]}, "Bader_charges_and_volumes_in_HSE06": "B +2.33 e and 1.5 Å³; Al +2.53 e and 3.6 Å³", "elastic_dipole_eV": {"HSE06": [-2.7, -3.0, 0.4, -0.2, -0.4, -2.5], "DD-r²SCAN": [-2.8, -2.5, 0.6, -0.2, -0.4, -2.8], "r²SCAN": [-1.7, -3.2, 0.3, -0.3, -0.2, -1.8]}, "relaxation_volume_Å3": {"HSE06": -2.0, "DD-r²SCAN": -1.7, "r²SCAN": -2.0}, "slopes_of_the_formation_energy": {"meV_per_%_of_biaxial_strain": {"(0 0 1)": {"HSE06": 58, "DD-r²SCAN": 55, "r²SCAN": 50}}, "meV_per_%_of_strain_under_uniaxial_stress": {"[1 0 0]": {"HSE06": 18, "DD-r²SCAN": 21, "r²SCAN": 8}}}}, {"charge": -1, "net_spin_μB": 1, "structure_in_HSE06": {"point_group_within_0.04_Å": "1", "in_words": "One Al has 1 O at 1.71 Å and 3 N at 1.80 to 1.90 Å, and lies on a site of Si, which in the perfect crystal has 4 neighbours at a mean 1.70 Å. One B has 1 O at 1.46 Å and 3 N at 1.57 to 1.62 Å, and lies on a site of Si, which in the perfect crystal has 4 neighbours at a mean 1.70 Å. The largest moments, in μB, are 0.72 on N.", "nearest_atoms_Å": ["Al -0.66 0.55 -1.25", "B 0.66 -0.56 1.25", "O 2.06 -0.23 1.00", "N 0.29 -0.63 2.77", "N 0.25 -1.88 0.48", "N -0.14 0.68 0.57", "O -2.33 0.18 -1.40", "N 0.39 -0.67 -2.04", "N -0.29 2.18 -2.00"]}, "Bader_charges_and_volumes_in_HSE06": "Al +2.53 e and 3.6 Å³; B +2.33 e and 1.5 Å³", "elastic_dipole_eV": {"HSE06": [0.6, -2.3, 1.3, 0.7, 0.2, 1.2], "DD-r²SCAN": [1.0, -2.1, 1.3, 0.6, 0.2, 1.2], "r²SCAN": [1.1, -1.8, 1.7, 0.8, 0.3, 1.2]}, "relaxation_volume_Å3": {"HSE06": -0.4, "DD-r²SCAN": -0.2, "r²SCAN": 0.1}, "relaxation_volume_with_the_Fermi_level_at_the_conduction_band_Å3": {"HSE06": -9.7, "DD-r²SCAN": -10.4, "r²SCAN": -10.6}, "slopes_of_the_formation_energy": {"meV_per_%_of_biaxial_strain": {"(0 0 1)": {"HSE06": 21, "DD-r²SCAN": 15, "r²SCAN": 11}}, "meV_per_%_of_strain_under_uniaxial_stress": {"[1 0 0]": {"HSE06": -12, "DD-r²SCAN": -15, "r²SCAN": -15}}}}], "levels": [{"transition": "(+1/0)", "notes": ["These charges' lowest forms are different centres, on unlike sites, along unlike axes or with their parts exchanged. So this level and its shifts hold only if the defect can move from one to the other.", "In r²SCAN it lies outside the gap."], "above_the_valence_band_eV": {"HSE06": 0.06, "DD-r²SCAN": 0.93, "r²SCAN": -0.23}, "growth_of_its_distance_from_the_valence_band_meV_per_GPa": {"HSE06": 17, "DD-r²SCAN": 17, "r²SCAN": 15}, "growth_of_its_distance_from_the_conduction_band_meV_per_GPa": {"HSE06": 41, "DD-r²SCAN": 46, "r²SCAN": 51}}, {"transition": "(0/-1)", "notes": ["These charges' lowest forms are different centres, on unlike sites, along unlike axes or with their parts exchanged. So this level and its shifts hold only if the defect can move from one to the other."], "above_the_valence_band_eV": {"HSE06": 0.94, "DD-r²SCAN": 1.87, "r²SCAN": 0.47}, "growth_of_its_distance_from_the_valence_band_meV_per_GPa": {"HSE06": 10, "DD-r²SCAN": 9, "r²SCAN": 13}, "growth_of_its_distance_from_the_conduction_band_meV_per_GPa": {"HSE06": 48, "DD-r²SCAN": 54, "r²SCAN": 53}}], "agreement_of_the_methods": "Each of the defect's volumes and slopes has 3 methods. Of the 14 that aren't close to zero, they agree on every sign, and their range is a median 17% of the largest size. They agree on the order of the charges' volumes.", "series_in_HSE06": {"hydrostatic_pressure": {"volume_change_%": [-1.5, 0.0, 1.5], "pressure_GPa": [2.08, 0.0, -2.21], "band_gap_eV": [6.716, 6.587, 6.467], "charge_+1": {"change_in_formation_energy_meV": [-68, 0, 56], "the_same_at_the_conduction_band_meV": [61, 0, -65], "mean_distance_from_B_to_its_1_nearest_O_Å": [1.427, 1.431, 1.434], "mean_distance_from_Al_to_its_1_nearest_O_Å": [1.673, 1.674, 1.676]}, "charge_0": {"change_in_formation_energy_meV": [-28, 0, 26], "mean_distance_from_B_to_its_1_nearest_O_Å": [1.434, 1.437, 1.44], "mean_distance_from_Al_to_its_1_nearest_O_Å": [1.696, 1.698, 1.702]}, "charge_-1": {"change_in_formation_energy_meV": [-3, 0, 12], "mean_distance_from_Al_to_its_1_nearest_O_Å": [1.707, 1.709, 1.712], "mean_distance_from_B_to_its_1_nearest_O_Å": [1.457, 1.46, 1.465]}, "(+1/0)_between_different_centres_above_the_valence_band_eV": [0.097, 0.057, 0.027], "(0/-1)_between_different_centres_above_the_valence_band_eV": [0.968, 0.943, 0.929]}, "biaxial_strain_on_(0 0 1)": {"strain_%": [-2.0, -1.0, 0.0, 1.0, 2.0], "stress_GPa": [-6.86, -3.59, 0.0, 3.87, 7.85], "volume_change_per_unit_strain": 1.71, "band_gap_eV": [6.892, 6.735, 6.587, 6.447, 6.306], "rise_of_the_valence_top_beyond_its_mean_slope_meV": [-27, -7, 0, -6, -22], "charge_+1": {"change_in_formation_energy_meV": [-288, -133, 0, 102, 166], "the_same_at_the_conduction_band_meV": [16, 14, 0, -39, -115], "mean_distance_from_B_to_its_1_nearest_O_Å": [1.416, 1.423, 1.431, 1.438, 1.444], "mean_distance_from_Al_to_its_1_nearest_O_Å": [1.669, 1.671, 1.674, 1.679, 1.685]}, "charge_0": {"change_in_formation_energy_meV": [-128, -62, 0, 53, 92], "mean_distance_from_B_to_its_1_nearest_O_Å": [1.423, 1.429, 1.437, 1.445, 1.454], "mean_distance_from_Al_to_its_1_nearest_O_Å": [1.69, 1.694, 1.698, 1.705, 1.713]}, "charge_-1": {"change_in_formation_energy_meV": [-7, -14, 0, 29, 59], "mean_distance_from_Al_to_its_1_nearest_O_Å": [1.701, 1.705, 1.709, 1.715, 1.723], "mean_distance_from_B_to_its_1_nearest_O_Å": [1.445, 1.452, 1.46, 1.47, 1.481]}, "(+1/0)_between_different_centres_above_the_valence_band_eV": [0.217, 0.129, 0.057, 0.009, -0.016], "notes": ["At +2%, (+1/0) lies in the valence band, so the charge +1 isn't stable in the gap there, though the supercell holds it."], "(0/-1)_between_different_centres_above_the_valence_band_eV": [1.065, 0.991, 0.943, 0.919, 0.91]}, "uniaxial_stress_along_[1 0 0]": {"strain_%": [-1.0, 0.0, 1.0], "stress_GPa": [-2.97, 0.0, 3.0], "volume_change_per_unit_strain": 0.53, "band_gap_eV": [6.659, 6.587, 6.501], "charge_+1": {"change_in_formation_energy_meV": [-54, 0, 40], "the_same_at_the_conduction_band_meV": [18, 0, -46], "mean_distance_from_B_to_its_1_nearest_O_Å": [1.424, 1.431, 1.437], "mean_distance_from_Al_to_its_1_nearest_O_Å": [1.672, 1.674, 1.678]}, "charge_0": {"change_in_formation_energy_meV": [-23, 0, 13], "mean_distance_from_B_to_its_1_nearest_O_Å": [1.432, 1.437, 1.442], "mean_distance_from_Al_to_its_1_nearest_O_Å": [1.694, 1.698, 1.703]}, "charge_-1": {"change_in_formation_energy_meV": [8, 0, -14], "mean_distance_from_Al_to_its_1_nearest_O_Å": [1.705, 1.709, 1.714], "mean_distance_from_B_to_its_1_nearest_O_Å": [1.454, 1.46, 1.467]}, "(+1/0)_between_different_centres_above_the_valence_band_eV": [0.088, 0.057, 0.03], "(0/-1)_between_different_centres_above_the_valence_band_eV": [0.974, 0.943, 0.916]}}, "run_times": ["HSE06 relaxation and search for lower states of the perfect supercell, in the DFT code (160 atoms): 24 s on one H200.", "HSE06 relaxation and search for lower states, in the DFT code, 3 runs (160 atoms): 32 to 38 s each on one H100.", "HSE06 relaxations and searches for lower states under strain of the perfect supercell, in the DFT code, 3 runs (160 atoms): 44 to 80 s each on one H200.", "HSE06 relaxations and searches for lower states under strain, in the DFT code, 3 runs (160 atoms): 159 to 171 s each on one H100.", "DD-r²SCAN relaxation and search for lower states of the perfect supercell, in the DFT code (160 atoms): 47 s on one H200.", "DD-r²SCAN relaxation and search for lower states, in the DFT code, 3 runs (160 atoms): 45 to 56 s each on one H100.", "r²SCAN relaxation and search for lower states of the perfect supercell, in the DFT code (160 atoms): 101 s on 8 vCPUs (AMD EPYC).", "r²SCAN relaxation and search for lower states, in the DFT code, 3 runs (160 atoms): 269 to 401 s each on 8 vCPUs (AMD EPYC 9755)."]}